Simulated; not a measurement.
{"formula": "SrAl2Te4", "space_group": "P4/nbm", "property": "lattice thermal conductivity", "of": {"temperature_K": 600}, "method": {"name": "the phonons' Boltzmann equation with three-phonon, four-phonon and isotope scattering, and wave-like tunnelling between branches, on forces from r²SCAN+rVV10", "program": "The DFT code, phono3py 4.13 and FourPhonon 1.3, with our own scripts for the force constants", "known_error": "In our test of r²SCAN near 300 K on 44 crystals that are bonded in three dimensions, it lay typically 13% above single crystals' measured values and 50% above polycrystals', and one in ten was off by a factor of 2."}, "notes": ["The crystal is taken as perfectly ordered, and any mixing of its elements on one kind of site, as in a solid solution, would usually lower the conductivity, and greatly if their masses differ widely.", "The conductivity is a mean over directions, for the perfect lattice as it is at 0 K, whether or not that survives to this temperature.", "The force constants were fitted to the forces in 72 randomly displaced supercells, with Born charges found by perturbation theory with r²SCAN.", "The strongest bonds set the cubic forces' share, which says little of a loosely held atom.", "The carriers' medians are weighted by the heat that each mode carries, and that of the free path needn't be the product of the other two. These medians follow whichever modes still carry the heat, so more scattering can raise them.", "The carriers' speed along a direction is only its part that way, and the figures that name no direction are of the mean.", "Branches are counted from the lowest at each wavevector.", "The phonons' mesh has 729 wavevectors, and a listed mode's share of the heat is that of all its equivalent wavevectors together. The modes nearest Γ also stand for the longer waves that the mesh misses, so their shares, and those of the lowest frequencies, depend on the mesh. The four-phonon rates are sampled at random, so the lifetime and share of a mode that is scattered mostly that way can be far off.", "Tunnelling between branches is in the conductivity, and is left out of the shares of the heat and of the medians.", "Wavevectors q are in the reciprocal axes of the conventional cell.", "The values leave out spin–orbit coupling.", "The remaining notes are on the crystal's structure and ground state.", "The gap in r²SCAN+rVV10 is typically 20 to 30% too narrow, by our tests.", "With spin–orbit coupling a gap in r²SCAN+rVV10 is usually too narrow, so it needn't be nearer the real one than the gap without."], "structure": {"origin_choice": 2, "cell": {"a": 8.291, "c": 6.71}, "sites": [["Sr", "2a", 0.25, 0.25, 0], ["Al", "2c", 0.75, 0.25, 0], ["Al", "2d", 0.75, 0.25, 0.5], ["Te", "8m", 0.077, 0.923, 0.2495]], "relaxed_in": "r²SCAN+rVV10", "starting_structure": "a guess, made by putting other elements into another crystal's structure, and relaxing or resizing it with learned potentials"}, "values": {"conductivity_W_per_m_K": 1.0, "conductivity_by_axis_W_per_m_K": {"a": 0.75, "b": 0.75, "c": 1.5}, "isotopically_pure_conductivity_W_per_m_K": 1.0, "conductivity_in_100_nm_grains_W_per_m_K": 0.83, "conductivity_by_axis_within_one_100_nm_grain_W_per_m_K": {"a": 0.61, "b": 0.61, "c": 1.3}, "frequency_below_which_heat_is_carried_in_100_nm_grains_cm-1": {"50%": 42, "90%": 304}, "percent_of_heat_by_the_lowest_three_branches_in_100_nm_grains": 56, "lattice_thermal_diffusivity_mm2_per_s": 0.82, "isochoric_heat_capacity_MJ_per_m3_K": 1.24, "heat_carriers": {"median_free_path_nm": 13, "median_speed_km_per_s": 1.8, "median_lifetime_ps": 6.5, "percent_of_heat_capacity_that_carries_half_the_heat": 1.4}, "heat_carriers_along_the_best_direction": {"median_speed_km_per_s": 1.5, "median_lifetime_ps": 5.9, "percent_of_heat_capacity_that_carries_half_the_heat": 1.3}, "heat_carriers_along_the_worst_direction": {"median_speed_km_per_s": 1.3, "median_lifetime_ps": 7.3, "percent_of_heat_capacity_that_carries_half_the_heat": 0.6}, "frequency_below_which_heat_is_carried_cm-1": {"50%": 35, "90%": 298}, "percent_of_heat_by_frequency_cm-1": {"0 to 50": 68, "50 to 100": 18, "100 to 150": 3, "150 to 200": 0, "200 to 250": 0, "250 to 300": 2, "300 to 350": 9, "over 350": 1}, "percent_of_heat_by_branch": {"1": 17, "2": 25, "3": 22, "4": 4, "5": 2, "6": 1, "7 to 42": 29}, "modes_that_carry_the_most_heat": [{"branch": 3, "at": "q = (0, 0, 1/9)", "equivalent_wavevectors": 2, "frequency_cm-1": 22, "speed_km_per_s": 3.9, "lifetime_ps": 46, "percent_of_heat": 4.3}, {"branch": 3, "at": "q = (1/9, 0, 1/9)", "equivalent_wavevectors": 8, "frequency_cm-1": 25, "speed_km_per_s": 3.5, "lifetime_ps": 16, "percent_of_heat": 3.6}, {"branch": 2, "at": "q = (1/9, 0, 0)", "equivalent_wavevectors": 4, "frequency_cm-1": 9, "speed_km_per_s": 2.0, "lifetime_ps": 86, "percent_of_heat": 3.2}, {"branch": 2, "at": "q = (1/9, 0, 1/9)", "equivalent_wavevectors": 8, "frequency_cm-1": 14, "speed_km_per_s": 2.0, "lifetime_ps": 27, "percent_of_heat": 2.0}, {"branch": 3, "at": "q = (1/9, 0, 0)", "equivalent_wavevectors": 4, "frequency_cm-1": 13, "speed_km_per_s": 3.0, "lifetime_ps": 24, "percent_of_heat": 1.9}, {"branch": 3, "at": "q = (1/9, 1/9, 1/9)", "equivalent_wavevectors": 8, "frequency_cm-1": 29, "speed_km_per_s": 3.3, "lifetime_ps": 10, "percent_of_heat": 1.8}, {"branch": 2, "at": "q = (1/9, 1/9, 1/9)", "equivalent_wavevectors": 8, "frequency_cm-1": 18, "speed_km_per_s": 2.0, "lifetime_ps": 27, "percent_of_heat": 1.8}, {"branch": 1, "at": "q = (1/9, 0, 0)", "equivalent_wavevectors": 4, "frequency_cm-1": 9, "speed_km_per_s": 2.0, "lifetime_ps": 49, "percent_of_heat": 1.7}], "heat_capacity_weighted_anharmonic_linewidth_percent_of_frequency": 2.9, "that_linewidth_without_four_phonon_scattering_percent": 1.9, "cubic_forces_at_classical_thermal_displacements_percent_of_harmonic": 26, "four_phonon_percent_of_heat_carrying_phonons_scattering": 19, "tunnelling_percent_of_conductivity": 11}, "ground_state": {"method": "r²SCAN+rVV10", "program": "dft", "energy_above_hull_meV_per_atom": 0, "magnetic_order": "none"}, "notes_on_the_results": {"notes": ["The conductivity would be 34% higher without four-phonon scattering, and unchanged in the relaxation-time approximation.", "Our own correction for the longest sound waves, which phono3py's mesh samples poorly, gives 10% of the conductivity.", "The grains' walls are taken to scatter every phonon. The conductivity in grains includes 0.11 W/(m K) of tunnelling, which was calculated again with the walls' scattering added to the modes' widths. The values by axis within one grain include tunnelling.", "Tunnelling isn't calculated again for the mean values without four-phonon scattering and with one isotope of each element, but is held at 0.11 W/(m K).", "By the fitted force constants, the lowest optical mode at Γ is 43 cm⁻¹, with 51% of its kinetic energy on Sr and 49% on Te; and the lowest mode of the waves that double the cell, at X, is 37 cm⁻¹, moving the atoms mostly perpendicular to c, with 77% of its kinetic energy on Te and 15% on Sr. Under 40 cm⁻¹ the fit can be off by tens of cm⁻¹, and can hide a weak instability. A mode can be low because its atoms are heavy, so these shares needn't show which atom is held most loosely.", "A separate calculation of its harmonic spectrum, by frozen waves, found no imaginary mode at its own wavevectors."]}, "run_times": {"this_property": ["Drawing of randomly displaced supercells: 1 s on 4 vCPUs (AMD EPYC).", "r²SCAN+rVV10 single point, 76 runs: from 10 s (42 atoms, 6 k-points) to 36 s (70 atoms, 4 k-points) on 16 vCPUs (AMD EPYC), summing to 22 min.", "r²SCAN DFPT permittivity and Born charges with their ground state (14 atoms, 36 k-points, further k-points of its own for the field's response): 38 s on 16 vCPUs (AMD EPYC).", "phono3py and FourPhonon, phonon Boltzmann transport with three-phonon scattering and randomly sampled four-phonon processes, after a fit of force constants to given forces (14 atoms, 729 three-phonon q-points): 3.2 min on 16 vCPUs (AMD EPYC).", "Together these used 6.8 vCPU-hours."]}}